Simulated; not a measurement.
{"formula": "Au5Ge2Te7", "space_group": "C2", "property": "plasma frequency and Fermi velocity", "method": {"name": "r²SCAN+rVV10", "program": "The DFT code and BoltzTraP2 26.3.1", "known_error": "In our tests on 28 metals, its plasma frequencies missed the measured ones by 13% in the median and were mostly too high, most of all in the magnets Fe and FeSn, at 1.7 and 2.6 times the measured."}, "notes": ["BoltzTraP2 interpolated the bands from 396 irreducible k-points. The sums over the Fermi surface are at 300 K, without spin–orbit coupling. The plasma frequency is Drude's, unscreened. All electrons are taken to have one mean free path λ, which isn't calculated. Correlations that make electrons heavier are left out."], "structure": {"cell": {"a": 13.766, "b": 6.241, "c": 9.811, "beta": 98.51}, "sites": [["Au", "2a", 0, 0, 0], ["Au", "4c", 0.1406, 0.0358, 0.4342], ["Au", "4c", 0.206, 0.5251, 0.1407], ["Ge", "4c", 0.0735, 0.5096, 0.7157], ["Te", "2b", 0, 0.7635, 0.5], ["Te", "4c", 0.0668, 0.267, 0.2122], ["Te", "4c", 0.1456, 0.7686, 0.919], ["Te", "4c", 0.2188, 0.2792, 0.6469]], "relaxed_in": "r²SCAN+rVV10", "starting_structure": "a guess, made by putting other elements into a known structure and scaling its cell"}, "values": {"plasma_frequency_eV": 2.29, "rms_fermi_velocity_1e5_m_per_s": 4.72, "resistivity_times_mean_free_path_1e-16_ohm_m2": 47.0, "lowest_plasma_frequency_eV": 1.94, "highest_plasma_frequency_eV": 2.55, "resistivity_times_mean_free_path_along_best_axis_1e-16_ohm_m2": 38.0, "resistivity_times_mean_free_path_along_worst_axis_1e-16_ohm_m2": 60.7}, "ground_state": {"method": "r²SCAN+rVV10", "program": "dft", "energy_above_hull_meV_per_atom": 84, "magnetic_order": "none"}, "notes_on_the_results": {"notes": ["The plasma frequency is 2.55 eV along b, 2.34 along [101] and 1.94 at 18° from [10−1], with a root mean square of 2.29. On their own k-mesh, these sums have 0.27 states per eV and atom at the Fermi level.", "The resistivity times λ is 38.0 × 10⁻¹⁶ Ω m² along b, 47.5 at 4° from [101] and 60.7 at 23° from [10−1], with a harmonic mean of 47.0."]}, "run_times": {"this_property": ["r²SCAN+rVV10 single point with band energies, 5 runs (14 atoms, 108 k-points): from 24 s (bands at 58 k-points) to 3.1 min (bands at 396 k-points) on 16 vCPUs, summing to 10 min.", "BoltzTraP2, band interpolation and Boltzmann transport, 3 runs (14 atoms, 4 bands): from 2 s (164 irreducible k-points) to 3 s (58 irreducible k-points) on 4 vCPUs (Intel Xeon), summing to 7 s.", "Together these used 2.7 vCPU-hours."]}}